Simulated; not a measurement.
{"formula": "Gd4OsCl4", "space_group": "C2/c", "property": "magnetic ground state among collinear orders", "method": {"name": "r²SCAN+rVV10", "program": "dft", "known_error": "On compounds whose moments are Gd's in our tests, it told rightly whether a magnet has a net moment or is an antiferromagnet in 74 of 88, and gave a net moment to 14 of the 68 antiferromagnets. Its competing phases and elements may have used any of our builds. Put on one zero, their energies agreed within 0.13 meV per atom in nine of ten, but about one magnetic run in fifty ended in another state."}, "notes": ["The moments are spins alone, and a site's is that within a sphere whose radius is about 0.4 of its atom's shortest bond.", "A label such as Gd1 counts that element's sites, in the structure's order.", "The values with spin–orbit coupling rest on a further run, with no atom moved and the spins started along c. All the others leave it out."], "caution": "Some of these results are doubtful; see the notes after them.", "structure": {"cell": {"a": 12.259, "b": 12.07, "c": 6.515, "beta": 90.3}, "sites": [["Gd", "8f", 0.0771, 0.1838, 0.4879], ["Gd", "8f", 0.1813, 0.0776, 0.007], ["Os", "4e", 0, 0.9942, 0.25], ["Cl", "8f", 0.1189, 0.3018, 0.0919], ["Cl", "8f", 0.1992, 0.3846, 0.593]], "relaxed_in": "r²SCAN+rVV10", "starting_structure": "a guess, made by putting other elements into another crystal's structure, and relaxing or resizing it with learned potentials"}, "values": {"magnetic_order": "antiferromagnetic", "kind_of_order_is_decided_in_this_method": false, "net_moment_μB_per_formula_unit": 0.0, "site_moments_μB": {"Gd1": [7.07, -7.07], "Gd2": [7.11, -7.11]}, "with_spin_orbit": {"sizes_of_spin_moments_μB": {"Gd": 7.06}}, "without_it_on_the_same_k_points": {"sizes_of_spin_moments_μB": {"Gd": 7.09}}, "list_of_orders": [{"order": "the ground state's order (spins opposed in half of the Gd1–Gd2 pairs at 3.41 Å, none of the Gd1–Gd1 pairs at 3.62 Å, all of the Gd1–Gd2 pairs at 3.62 Å and all of the Gd2–Gd2 pairs at 4.49 Å)", "energy_meV_per_magnetic_atom": -31}, {"order": "spins opposed in half of the Gd1–Gd2 pairs at 3.41 Å, all of the Gd1–Gd1 pairs at 3.62 Å, half of the Gd1–Gd2 pairs at 3.62 Å and all of the Gd2–Gd2 pairs at 4.49 Å", "energy_meV_per_magnetic_atom": -31}, {"order": "spins opposed in half of the Gd1–Gd2 pairs at 3.41 Å, all of the Gd1–Gd1 pairs at 3.62 Å, all of the Gd1–Gd2 pairs at 3.62 Å and all of the Gd2–Gd2 pairs at 4.49 Å", "energy_meV_per_magnetic_atom": -31}, {"order": "Gd opposed to Os (spins opposed in none of the Gd1–Gd2 pairs at 3.41 Å, none of the Gd1–Gd1 pairs at 3.62 Å, none of the Gd1–Gd2 pairs at 3.62 Å, none of the Gd2–Gd2 pairs at 4.49 Å and all of the Gd2–Os pairs at 2.91 Å) (0.4 μB on Os)", "energy_meV_per_magnetic_atom": 0}]}, "ground_state": {"method": "r²SCAN+rVV10", "program": "dft", "energy_above_hull_meV_per_atom": 0}, "notes_on_the_results": {"notes": ["By their coarse meshes of k-points, the list's energies can be several meV off.", "The magnetic order is undecided, since the lowest states are too close to rank with confidence. One of them has a net moment of 7.0 μB per formula unit, and the values are for another. Spins are opposed in half of the Gd1–Gd2 pairs at 3.41 Å and in none of the Gd1–Gd1 pairs at 3.62 Å. The spins form alternating (010) layers, 1.3 to 1.9 Å apart. The pairs that Cl bridges at over 140° are Gd–Cl–Gd at 5.60 Å (153°), all opposed; and Gd–Cl–Gd at 5.64 Å (157°), all parallel.", "This is the lowest state found from 79 collinear starts. The list's distances and energies, per Gd, are from rougher runs with fewer k-points, on the structure relaxed from parallel spins. With the full k-points, and relaxed only where that promised a gain, this state lies 31 meV per Gd below the state that parallel spins led to. Relaxing this order promised next to no gain, so its structure is the one to which the parallel start relaxed. Some spins of a parallel start turned over by themselves, so there is no relaxed parallel state to compare with. The gap depends on the order: in r²SCAN+rVV10 and on the same k-points, another state, with a net moment of 7.0 μB per formula unit, has a gap that is 0.17 eV narrower. The list leaves out further states, from −30 up.", "By our own fit to the orders' energies, the Gd1–Gd2 pairs at 3.41 Å favour opposed spins, yet this order has half of them parallel. So a non-collinear order, which this search leaves out, may be lower.", "At its size, the gap in r²SCAN+rVV10 is typically 20 to 40% too narrow, by our tests, and can be under half the real one."]}}